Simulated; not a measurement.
{"material": "amorphous Si₇₈Ta₂₂ oxide", "family": "silicate, aluminate and oxynitride glasses", "design": {"Al": 0, "Mg": 0, "Sr": 0, "La": 0, "Y": 0, "Sc": 0, "Ta": 22, "Ti": 0, "nitrogen": 0}, "nominal_atomic_percent": {"Si": 25.08, "Ta": 7.07, "O": 67.85}, "method": "One small cell of this glass, which a learned potential quenched from the melt. r²SCAN in the DFT code relaxed the atoms without spin, in a cell whose volume the potential had set, and HSE06 was run on the result. A gap lies between a cell's highest filled and lowest empty levels at Γ, so tail and defect states count. The formation energy is from the elements' crystals and O₂ and N₂ molecules, with no correction. The quench is many orders of magnitude faster than any real melt's, and the glass has no hydrogen or pores, so a deposited film may be denser or lighter. This composition may crystallise or unmix when it is really melted.", "check_against_measurements": "None of these values has been checked against measurements.", "atoms_in_the_cell": {"O": 55, "Si": 20, "Ta": 6}, "shows_crystalline_order": false, "formation_energy_ev_per_atom": -2.899, "r2scan_gap_ev": 4.931, "hse06_gap_ev": 6.111, "relaxation": {"converged": true, "steps": 11, "energy_change_ev": -0.228, "largest_force_left_ev_per_angstrom": 0.04}, "structure_from_the_learned_potential": {"cubic_cell_side_angstrom": 10.809, "positions_angstrom": {"O": [[0.122, 1.115, 7.366], [5.229, 9.092, 3.675], [8.013, 9.727, 10.809], [2.748, 2.063, 2.962], [5.258, 3.331, 7.138], [8.957, 0.003, 8.685], [10.406, 9.285, 2.244], [1.594, 3.257, 0.596], [8.478, 1.0, 6.327], [0.932, 0.413, 2.379], [10.457, 5.498, 8.355], [4.658, 0.878, 8.124], [5.875, 7.349, 10.018], [5.254, 6.66, 2.819], [3.548, 4.869, 10.729], [4.971, 3.185, 2.011], [8.075, 2.509, 4.279], [7.603, 5.326, 3.081], [5.913, 5.779, 7.83], [1.092, 4.694, 6.229], [1.887, 4.191, 8.779], [2.213, 1.143, 9.078], [2.885, 7.83, 3.233], [1.186, 4.333, 3.56], [0.783, 5.558, 10.69], [9.293, 6.872, 10.337], [8.452, 1.6, 10.764], [1.844, 9.385, 0.675], [2.572, 1.481, 6.499], [1.045, 9.402, 4.456], [7.53, 7.933, 8.408], [1.957, 6.649, 7.778], [6.242, 5.238, 0.853], [4.287, 8.536, 1.214], [6.72, 3.35, 9.967], [7.288, 10.774, 4.145], [7.404, 7.444, 1.465], [5.062, 0.752, 2.942], [3.093, 8.244, 9.596], [9.226, 4.231, 10.373], [4.005, 10.549, 10.443], [7.815, 4.19, 6.665], [6.127, 5.006, 5.2], [8.906, 2.568, 8.416], [2.888, 8.081, 5.766], [4.855, 8.15, 7.623], [4.591, 2.654, 4.673], [9.842, 0.346, 4.264], [0.873, 6.765, 4.588], [5.127, 0.191, 5.546], [10.148, 2.556, 2.409], [10.486, 10.71, 10.771], [1.944, 9.885, 7.546], [4.244, 2.318, 10.294], [9.723, 4.983, 4.774]], "Si": [[0.528, 5.193, 4.774], [5.682, 10.573, 4.068], [10.118, 5.527, 9.954], [6.022, 7.307, 8.378], [1.913, 8.002, 4.499], [8.415, 0.963, 4.72], [0.093, 10.257, 3.496], [0.534, 10.122, 1.163], [8.303, 2.979, 9.878], [3.335, 9.153, 0.087], [1.142, 5.238, 7.752], [4.333, 2.191, 3.135], [1.995, 4.474, 10.397], [8.951, 0.138, 10.293], [6.623, 6.171, 2.108], [9.331, 1.196, 7.666], [6.23, 4.597, 6.783], [1.652, 0.69, 7.619], [4.414, 8.037, 2.746], [3.794, 1.014, 9.495]], "Ta": [[7.942, 4.348, 4.69], [1.07, 2.821, 2.369], [4.435, 1.749, 6.393], [5.151, 3.82, 0.244], [7.693, 7.905, 10.437], [2.937, 8.252, 7.675]]}}, "structure_relaxed_by_dft": {"cubic_cell_side_angstrom": 10.809, "positions_angstrom": {"O": [[0.095, 1.178, 7.377], [5.217, 9.104, 3.758], [7.922, 9.685, 10.677], [2.619, 1.949, 3.119], [5.488, 3.184, 7.133], [8.914, 10.799, 8.595], [10.356, 9.23, 2.235], [1.579, 3.292, 0.565], [8.479, 1.077, 6.269], [0.815, 0.406, 2.202], [10.465, 5.404, 8.313], [4.534, 0.796, 8.215], [5.893, 7.146, 9.938], [5.296, 6.72, 2.887], [3.552, 4.927, 10.768], [4.756, 3.132, 2.048], [8.026, 2.485, 4.166], [7.708, 5.461, 3.108], [5.987, 5.685, 7.692], [1.228, 4.822, 6.207], [1.966, 4.254, 8.756], [2.111, 1.172, 9.141], [2.897, 7.857, 3.239], [1.394, 4.524, 3.539], [0.775, 5.569, 10.644], [9.258, 6.806, 10.228], [8.568, 1.523, 10.769], [1.802, 9.234, 0.734], [2.568, 1.537, 6.568], [1.088, 9.52, 4.37], [7.488, 7.885, 8.335], [1.9, 6.745, 7.882], [6.197, 5.155, 1.035], [4.333, 8.587, 1.257], [6.728, 3.279, 10.125], [7.294, 10.751, 4.137], [7.353, 7.432, 1.354], [5.021, 0.76, 3.03], [3.208, 8.431, 9.591], [9.251, 4.173, 10.388], [3.862, 10.705, 10.685], [7.97, 4.23, 6.544], [6.204, 4.815, 5.083], [8.806, 2.556, 8.429], [2.821, 8.186, 5.786], [4.819, 8.004, 7.56], [4.46, 2.609, 4.76], [9.829, 0.35, 4.205], [0.84, 6.893, 4.582], [5.182, 0.182, 5.627], [10.299, 2.694, 2.678], [10.449, 10.468, 10.639], [1.916, 9.934, 7.578], [4.173, 2.404, 10.246], [9.867, 4.945, 4.737]], "Si": [[0.632, 5.3, 4.758], [5.687, 10.583, 4.123], [10.117, 5.467, 9.908], [6.015, 7.19, 8.294], [1.903, 8.108, 4.482], [8.415, 0.976, 4.663], [0.071, 10.292, 3.391], [0.471, 10.01, 1.107], [8.299, 2.921, 9.938], [3.321, 9.213, 0.174], [1.177, 5.285, 7.752], [4.21, 2.146, 3.234], [2.016, 4.508, 10.382], [8.934, 0.048, 10.205], [6.646, 6.214, 2.154], [9.299, 1.232, 7.638], [6.352, 4.492, 6.673], [1.624, 0.733, 7.652], [4.431, 8.073, 2.788], [3.684, 1.044, 9.575]], "Ta": [[8.075, 4.327, 4.602], [1.174, 2.998, 2.411], [4.464, 1.702, 6.477], [5.106, 3.808, 0.325], [7.679, 7.844, 10.326], [2.934, 8.297, 7.694]]}}, "run_times": ["a learned potential's quench at 7 K/ps in LAMMPS, 4 melts to a run, 4 runs (398 atoms): 3,934 to 5,872 s each on 4 vCPUs (AMD EPYC).", "a learned potential's quench of 6 small cells in LAMMPS (81 atoms): 241 s on 4 vCPUs (AMD EPYC).", "r²SCAN relaxation, 6 runs (77 to 81 atoms): 42 to 91 s each on 16 vCPUs (AMD EPYC).", "r²SCAN single point, 6 runs (77 to 81 atoms): 8 to 13 s each on 16 vCPUs (AMD EPYC, Intel Xeon).", "HSE06 single point, 6 runs (77 to 81 atoms): 22 to 29 s each on 16 vCPUs (AMD EPYC)."]}